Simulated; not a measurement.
{"material": "P4/nmm Bi₂OS₂(001) on Fm-3m NaF(100)", "family": "junctions of semiconductors and insulators", "design": {"substrate": "NaF", "film": "Bi2OS2", "fit": 1}, "method": "One abrupt interface between two stoichiometric slabs in vacuum, at 0 K, with the film strained to the substrate. Indices are on the axes of each space group's standard setting. Each crystal was relaxed beforehand in r²SCAN+rVV10 in VASP. The learned potential PET-MAD ranked its faces and endings, and with D3 chose the arrangement, and but for magnetic metals and some other magnets set the film's thinning and inner displacements and each slab's far face, which DFT holds as they are. r²SCAN+rVV10 in our DFT code (PAW, 480 eV, dipole correction) relaxed up to 6 Å on each side of the interface, and the same atoms of each slab alone, for up to three pairs of endings. The values are those of the pair with the highest work of separation less the cost of its two cuts, which is the potential's less what the bare slabs gain in DFT. Band edges are those of the unstrained bulk crystals in HSE06, plus any spin–orbit shift, lined up by the atoms' potentials in each slab's middle, and followed to the interface along any field there. The spin–orbit shifts of Bi₂OS₂ are HSE06's own, on that build. They're how far the whole zone's edges move, against the mean potential, when the coupling is turned on.", "check_against_measurements": {"summary": "The valence offsets were compared with published measurements on 103 pairs, whatever face was measured, and the conduction offsets on 40, many of them derived from measured gaps. They were 0.91 and 0.93 eV off (root mean square). Half of the valence offsets were within 0.38 eV, but 19 missed by over 1 eV, and the worst by 3.9 eV. Sorted afterwards, those with a face that is said to be made neutral by a partly filled plane, or with a warning of a field, did no better than predicting no change, and those with a gap of over 6 eV were about 1.2 eV off. The work and the dipole are unchecked. About a fifth of the library was added after this comparison: most of its magnets, ordered alloys and semimetals, every crystal of over 24 atoms, and those with Pr, Nd or a noble gas.", "properties": {"valence offset": {"bar": "missed, with a mean error in a change of 0.92 eV, against a bar of 0.35 and 1.76 for predicting no change", "least_change_taken_as_resolved": "0.95 eV"}, "conduction offset": {"bar": "missed, with a mean error in a change of 0.70 eV, against a bar of 0.35 and 1.42 for predicting no change", "least_change_taken_as_resolved": "0.95 eV"}}}, "known_limit": "Our DFT code often warns that a k-mesh, which is shifted off Γ, lacks the crystal's symmetry. For 107 bulk crystals with that warning, the HSE06 gaps were within 0.1 eV of VASP's. Its effect on the slabs is untested.", "warnings": ["Nothing tests how far the two crystals would react in time, or whether this interface could be grown. Other faces, endings or oxygen contents can give very different values."], "caution": "Some of these results are doubtful; see the notes after them.", "substrate": {"formula": "NaF", "space_group": "Fm-3m", "lattice_lengths_A": [4.546, 4.546, 4.546], "face": "(100)", "cells_in_the_ending": 1, "outer_planes_before_relaxing": "NaF, NaF at 2.3 Å", "on_the_relaxed_bare_face": "each element's outermost atom lies at a depth of 0.0 Å for F and 0.0 Å for Na", "hse06_gap_eV": 8.84, "r2scan_rvv10_gap_without_spin_orbit_coupling_eV": 7.39, "spin_orbit_coupling_included": false, "bare_ionisation_energy_eV": 8.34, "bare_electron_affinity_eV": -0.49}, "film": {"formula": "Bi2OS2", "space_group": "P4/nmm", "lattice_lengths_A": [3.951, 3.951, 13.92], "face": "(001)", "cells_in_the_ending": 1, "outer_planes_before_relaxing": "S, Bi at 0.4 Å, S at 2.9 Å", "on_the_relaxed_bare_face": "each element's outermost atom lies at a depth of 0.0 Å for S, 0.2 Å for Bi and 5.2 Å for O", "note": "The lattice lengths are the unstrained crystal's, and the bare levels the strained film's.", "hse06_gap_eV": 0.66, "r2scan_rvv10_gap_without_spin_orbit_coupling_eV": 1.16, "spin_orbit_coupling_included": true, "bare_ionisation_energy_eV": 5.41, "bare_electron_affinity_eV": 4.75}, "fit": "5 cells of Bi₂OS₂(001) on 8 of NaF(100), with [2-10] along [001], in 82.7 Å² and 228 atoms; the film is strained by +2.9% and +2.9% in the plane and −1.9% along its normal", "values": {"valence_offset_eV": 3.02, "conduction_offset_eV": -5.15, "work_of_separation_J_per_m2": 0.27, "shortest_distance_across_A": 2.94, "interface_dipole_eV": 0.09, "alignment": "straddling (type I), with the lower conduction edge in Bi₂OS₂ and the higher valence edge in Bi₂OS₂"}, "standard_errors": {}, "definitions": {"valence_offset_eV": "The film's valence edge less the substrate's.", "conduction_offset_eV": "The film's conduction edge less the substrate's.", "work_of_separation_J_per_m2": "The energy to part the interface into two relaxed slabs, with the film still strained.", "shortest_distance_across_A": "The shortest distance between an atom of the substrate and one of the film.", "interface_dipole_eV": "How far joining raises the film's levels against the substrate's, from where a common vacuum level puts them."}, "search": ["the learned potential PET-MAD, with D3's dispersion, relaxed 32 placings, and has a work of separation of 0.39 J/m² for this one", "NaF ends, before relaxing and in one cell of its face, in NaF, NaF at 2.3 Å", "Bi₂OS₂ ends, before relaxing and in one cell of its face, in S, Bi at 0.4 Å, S at 2.9 Å"], "other_endings": [], "bonding": "shortest distance across 2.94 Å (S–Na, the film's atom first); contacts within 1.17 times their covalent radii and 0.7 Å of both atoms' shortest: S–Na 1.2 per nm² at 2.94 Å, Bi–Na 6.0 per nm² at 3.43–3.63 Å", "structure": {"cell_A": [[6.429, 6.429, 0.0], [-6.429, 6.429, 0.0], [0.0, 0.0, 57.6]], "symbols": "Na F Na F Na F Na F Na F Na F Na F Na F Na F Na F Na F Na F Na F Na F Na F Na F Na F Na F Na F Na F Na F Na F Na F Na F Na F Na F Na F Na F Na F Na F Na F Na F Na F Na F Na F Na F Na F Na F Na F Na F Na F Na F Na F Na F Na F Na F Na F Na F Na F Na F Na F Na F Na F Na F Na F Na F Na F Na F Na F Na F Na F Na F Na F Na F S Bi S Bi O O Bi S Bi S S Bi S Bi O O Bi S Bi S S Bi S Bi O O Bi S Bi S S Bi S Bi O O Bi S Bi S S Bi S Bi O O Bi S Bi S S Bi S Bi O O Bi S Bi S S Bi S Bi O O Bi S Bi S S Bi S Bi O O Bi S Bi S S Bi S Bi O O Bi S Bi S S Bi S Bi O O Bi S Bi S", "substrate_atoms": 128, "positions_from_the_learned_potential_A": [[-1.61, 4.82, 7.3], [-3.21, 3.21, 7.27], [0.01, 6.43, 9.58], [-1.6, 4.83, 9.58], [-1.61, 4.82, 11.87], [-3.21, 6.43, 11.87], [-3.21, 3.21, 14.14], [-1.61, 4.82, 14.14], [-1.61, 4.82, 16.42], [-0.0, 3.21, 16.42], [-3.21, 3.21, 18.71], [-1.6, 4.82, 18.69], [-1.59, 4.83, 20.95], [-3.18, 3.2, 21.01], [-3.12, 3.25, 23.29], [-1.57, 4.88, 23.21], [-1.61, 8.03, 7.3], [-3.21, 6.43, 7.27], [0.01, 9.65, 9.58], [-1.6, 8.04, 9.58], [-1.61, 8.04, 11.87], [3.21, 3.21, 11.87], [-3.21, 6.43, 14.14], [-1.61, 8.04, 14.14], [-1.61, 8.04, 16.42], [-0.0, 6.43, 16.42], [-3.22, 6.43, 18.67], [-1.61, 8.04, 18.69], [-1.63, 8.05, 20.95], [-3.22, 6.42, 20.91], [-3.22, 6.42, 23.11], [-1.68, 8.07, 23.21], [-4.82, 8.03, 7.3], [-6.43, 6.43, 7.27], [-3.21, 9.65, 9.58], [-4.81, 8.04, 9.58], [1.61, 1.61, 11.87], [-0.0, 3.21, 11.87], [0.0, 0.0, 14.14], [1.61, 1.61, 14.14], [1.61, 1.61, 16.42], [-3.21, 6.43, 16.42], [-0.01, 12.85, 18.7], [1.6, 1.6, 18.7], [1.58, 1.59, 20.96], [-0.02, 12.82, 21.01], [0.03, 12.75, 23.29], [-4.86, 7.96, 23.22], [1.61, 4.82, 7.3], [0.0, 3.21, 7.27], [3.22, 6.43, 9.58], [1.61, 4.83, 9.58], [1.61, 4.82, 11.87], [-0.0, 6.43, 11.87], [0.0, 3.21, 14.14], [1.61, 4.82, 14.14], [1.61, 4.82, 16.42], [3.21, 3.21, 16.42], [-0.0, 3.21, 18.7], [1.6, 4.83, 18.72], [1.59, 4.84, 21.02], [-0.0, 3.21, 21.0], [0.01, 3.21, 23.26], [1.54, 4.86, 23.38], [1.61, 8.03, 7.3], [0.0, 6.43, 7.27], [-3.21, 3.22, 9.58], [1.61, 8.04, 9.58], [1.61, 8.04, 11.87], [-0.0, 9.64, 11.87], [0.0, 6.43, 14.14], [1.61, 8.04, 14.14], [1.61, 8.04, 16.42], [3.21, 6.43, 16.42], [0.0, 6.44, 18.7], [1.61, 8.04, 18.73], [1.62, 8.05, 21.03], [0.01, 6.46, 21.0], [-0.04, 6.52, 23.28], [1.63, 8.09, 23.41], [1.61, 11.25, 7.3], [0.0, 9.64, 7.27], [-3.21, 6.43, 9.58], [-4.81, 4.83, 9.58], [1.61, 11.25, 11.87], [0.0, 0.0, 11.87], [-0.0, 9.64, 14.14], [-4.82, 4.82, 14.14], [1.61, 11.25, 16.42], [-3.21, 3.21, 16.42], [-0.0, 9.64, 18.7], [1.61, 11.24, 18.7], [1.62, 11.23, 20.96], [-0.0, 9.64, 21.01], [-0.02, 9.64, 23.27], [-4.76, 4.77, 23.22], [-1.61, 11.25, 7.3], [-3.21, 9.64, 7.27], [-6.42, 6.43, 9.58], [-1.6, 11.25, 9.58], [4.82, 4.82, 11.87], [3.21, 6.43, 11.87], [3.21, 3.21, 14.14], [4.82, 4.82, 14.14], [4.82, 4.82, 16.42], [-0.0, 9.64, 16.42], [3.2, 3.22, 18.7], [4.81, 4.82, 18.73], [4.79, 4.8, 21.03], [3.18, 3.22, 21.0], [3.11, 3.18, 23.28], [-1.65, 11.19, 23.4], [4.82, 8.03, 7.3], [3.22, 6.43, 7.27], [0.01, 3.22, 9.58], [-1.6, 1.61, 9.58], [4.82, 8.04, 11.87], [-3.21, 3.21, 11.87], [3.21, 6.43, 14.14], [4.82, 8.04, 14.14], [-1.61, 1.61, 16.42], [6.43, 6.43, 16.42], [3.21, 6.43, 18.73], [4.82, 8.03, 18.73], [4.84, 8.01, 21.03], [3.21, 6.43, 21.08], [3.21, 6.43, 23.4], [-1.55, 1.58, 23.41], [-2.07, 10.43, 50.33], [1.96, 2.55, 50.1], [1.87, 2.63, 47.63], [-2.0, 10.35, 46.35], [2.51, 4.55, 45.13], [-2.63, 8.41, 45.13], [1.86, 2.63, 43.92], [-1.98, 10.34, 42.6], [-1.97, 10.33, 40.11], [1.85, 2.64, 39.82], [-2.01, 10.36, 36.8], [1.89, 2.61, 36.5], [1.88, 2.62, 34.01], [-2.0, 10.35, 32.69], [2.51, 4.55, 31.48], [-2.63, 8.41, 31.48], [1.86, 2.63, 30.26], [-1.96, 10.34, 28.99], [-1.96, 10.24, 26.53], [1.95, 2.75, 26.31], [1.79, 9.14, 50.33], [-0.61, 7.7, 50.1], [-0.7, 7.77, 47.63], [1.86, 9.06, 46.35], [-0.06, 9.7, 45.13], [1.23, 7.13, 45.13], [-0.71, 7.78, 43.92], [1.88, 9.05, 42.6], [1.89, 9.04, 40.11], [-0.72, 7.78, 39.82], [1.85, 9.08, 36.8], [-0.68, 7.75, 36.5], [-0.7, 7.77, 34.01], [1.86, 9.06, 32.69], [-0.06, 9.7, 31.48], [1.23, 7.13, 31.48], [-0.71, 7.78, 30.26], [1.88, 9.05, 28.98], [1.84, 8.9, 26.5], [-0.63, 7.87, 26.35], [-3.36, 6.57, 50.33], [0.67, 11.55, 50.1], [0.59, 11.63, 47.63], [-3.28, 6.49, 46.35], [-5.2, 7.12, 45.13], [-3.91, 4.55, 45.13], [0.57, 11.64, 43.92], [-3.26, 6.48, 42.6], [-3.25, 6.47, 40.11], [0.56, 11.64, 39.82], [-3.3, 6.5, 36.8], [0.61, 11.61, 36.5], [0.59, 11.62, 34.01], [-3.28, 6.49, 32.69], [-5.2, 7.12, 31.48], [-3.91, 4.55, 31.48], [0.57, 11.64, 30.26], [-3.27, 6.49, 28.98], [-3.31, 6.34, 26.53], [0.6, 11.78, 26.31], [0.5, 5.29, 50.33], [-1.9, 3.84, 50.1], [-1.98, 3.92, 47.63], [0.58, 5.2, 46.35], [-1.34, 5.84, 45.13], [-0.06, 3.27, 45.13], [-2.0, 3.92, 43.92], [0.59, 5.19, 42.6], [0.6, 5.19, 40.11], [-2.01, 3.92, 39.82], [0.56, 5.22, 36.8], [-1.96, 3.9, 36.5], [-1.98, 3.91, 34.01], [0.58, 5.2, 32.69], [-1.34, 5.84, 31.48], [-0.06, 3.27, 31.48], [-2.0, 3.92, 30.26], [0.6, 5.18, 28.99], [0.59, 5.05, 26.52], [-1.95, 4.0, 26.39], [-0.79, 1.43, 50.33], [3.24, 6.41, 50.1], [3.16, 6.49, 47.63], [-0.71, 1.35, 46.35], [3.8, 8.41, 45.13], [5.09, 5.84, 45.13], [3.14, 6.49, 43.92], [-0.69, 1.34, 42.6], [-0.68, 1.33, 40.11], [3.13, 6.5, 39.82], [-0.72, 1.36, 36.8], [3.18, 6.47, 36.5], [3.16, 6.48, 34.01], [-0.71, 1.35, 32.69], [3.8, 8.41, 31.48], [5.09, 5.84, 31.48], [3.14, 6.49, 30.26], [-0.69, 1.35, 28.99], [-0.75, 1.26, 26.51], [3.2, 6.58, 26.36]], "relaxed_positions_A": [[-1.61, 4.82, 7.3], [-3.21, 3.21, 7.27], [0.01, 6.43, 9.58], [-1.6, 4.83, 9.58], [-1.61, 4.82, 11.87], [-3.21, 6.43, 11.87], [-3.21, 3.21, 14.14], [-1.61, 4.82, 14.14], [-1.61, 4.82, 16.42], [0.0, 3.21, 16.42], [-3.2, 3.21, 18.71], [-1.6, 4.82, 18.69], [-1.59, 4.83, 20.96], [-3.18, 3.2, 21.0], [-3.12, 3.25, 23.3], [-1.57, 4.88, 23.19], [-1.61, 8.03, 7.3], [-3.21, 6.43, 7.27], [0.01, 9.65, 9.58], [-1.6, 8.04, 9.58], [-1.61, 8.04, 11.87], [3.21, 3.21, 11.87], [-3.21, 6.43, 14.14], [-1.61, 8.04, 14.14], [-1.61, 8.04, 16.42], [0.0, 6.43, 16.42], [-3.22, 6.43, 18.68], [-1.61, 8.04, 18.69], [-1.62, 8.05, 20.96], [-3.22, 6.42, 20.91], [-3.21, 6.42, 23.13], [-1.68, 8.07, 23.18], [-4.82, 8.03, 7.3], [-6.43, 6.43, 7.27], [-3.21, 9.65, 9.58], [-4.81, 8.04, 9.58], [1.61, 1.61, 11.87], [0.0, 3.21, 11.87], [0.0, 0.0, 14.14], [1.61, 1.61, 14.14], [1.61, 1.61, 16.42], [-3.21, 6.43, 16.42], [-0.01, 12.85, 18.71], [1.6, 1.6, 18.69], [1.59, 1.59, 20.96], [-0.02, 12.82, 21.0], [0.04, 12.76, 23.31], [-4.86, 7.96, 23.2], [1.61, 4.82, 7.3], [0.0, 3.21, 7.27], [3.22, 6.43, 9.58], [1.61, 4.83, 9.58], [1.61, 4.82, 11.87], [0.0, 6.43, 11.87], [0.0, 3.21, 14.14], [1.61, 4.82, 14.14], [1.61, 4.82, 16.42], [3.21, 3.21, 16.42], [-0.0, 3.21, 18.71], [1.6, 4.83, 18.72], [1.59, 4.84, 21.04], [-0.0, 3.21, 20.99], [0.01, 3.21, 23.28], [1.55, 4.86, 23.37], [1.61, 8.03, 7.3], [0.0, 6.43, 7.27], [-3.21, 3.22, 9.58], [1.61, 8.04, 9.58], [1.61, 8.04, 11.87], [0.0, 9.64, 11.87], [0.0, 6.43, 14.14], [1.61, 8.04, 14.14], [1.61, 8.04, 16.42], [3.21, 6.43, 16.42], [0.0, 6.44, 18.71], [1.61, 8.04, 18.72], [1.62, 8.05, 21.04], [0.01, 6.46, 20.99], [-0.04, 6.52, 23.29], [1.63, 8.09, 23.39], [1.61, 11.25, 7.3], [0.0, 9.64, 7.27], [-3.21, 6.43, 9.58], [-4.81, 4.83, 9.58], [1.61, 11.25, 11.87], [0.0, 0.0, 11.87], [0.0, 9.64, 14.14], [-4.82, 4.82, 14.14], [1.61, 11.25, 16.42], [-3.21, 3.21, 16.42], [-0.0, 9.64, 18.71], [1.61, 11.24, 18.69], [1.62, 11.23, 20.97], [-0.0, 9.64, 21.0], [-0.01, 9.64, 23.29], [-4.76, 4.78, 23.2], [-1.61, 11.25, 7.3], [-3.21, 9.64, 7.27], [-6.42, 6.43, 9.58], [-1.6, 11.25, 9.58], [4.82, 4.82, 11.87], [3.21, 6.43, 11.87], [3.21, 3.21, 14.14], [4.82, 4.82, 14.14], [4.82, 4.82, 16.42], [0.0, 9.64, 16.42], [3.2, 3.22, 18.71], [4.81, 4.82, 18.72], [4.8, 4.8, 21.04], [3.18, 3.23, 20.99], [3.11, 3.18, 23.29], [-1.65, 11.19, 23.38], [4.82, 8.03, 7.3], [3.22, 6.43, 7.27], [0.01, 3.22, 9.58], [-1.6, 1.61, 9.58], [4.82, 8.04, 11.87], [-3.21, 3.21, 11.87], [3.21, 6.43, 14.14], [4.82, 8.04, 14.14], [-1.61, 1.61, 16.42], [6.43, 6.43, 16.42], [3.21, 6.43, 18.74], [4.82, 8.03, 18.72], [4.84, 8.01, 21.04], [3.21, 6.43, 21.06], [3.21, 6.43, 23.41], [-1.55, 1.58, 23.39], [-2.07, 10.43, 50.38], [1.96, 2.56, 50.15], [1.88, 2.63, 47.68], [-2.0, 10.35, 46.4], [2.51, 4.56, 45.18], [-2.63, 8.41, 45.18], [1.86, 2.64, 43.97], [-1.98, 10.34, 42.65], [-1.97, 10.33, 40.16], [1.85, 2.64, 39.87], [-2.01, 10.37, 36.85], [1.89, 2.61, 36.55], [1.88, 2.63, 34.06], [-2.0, 10.35, 32.74], [2.51, 4.56, 31.53], [-2.63, 8.41, 31.53], [1.86, 2.64, 30.31], [-1.97, 10.33, 29.03], [-1.96, 10.27, 26.55], [1.94, 2.74, 26.29], [1.79, 9.15, 50.38], [-0.61, 7.7, 50.15], [-0.7, 7.78, 47.68], [1.86, 9.06, 46.4], [-0.06, 9.7, 45.18], [1.23, 7.13, 45.18], [-0.71, 7.78, 43.97], [1.88, 9.05, 42.65], [1.89, 9.05, 40.16], [-0.72, 7.78, 39.87], [1.85, 9.08, 36.85], [-0.68, 7.76, 36.55], [-0.69, 7.77, 34.06], [1.86, 9.06, 32.74], [-0.06, 9.7, 31.53], [1.23, 7.13, 31.53], [-0.71, 7.78, 30.31], [1.87, 9.04, 29.01], [1.84, 8.93, 26.54], [-0.63, 7.86, 26.31], [-3.36, 6.57, 50.38], [0.67, 11.56, 50.15], [0.59, 11.63, 47.68], [-3.28, 6.49, 46.4], [-5.2, 7.13, 45.18], [-3.91, 4.56, 45.18], [0.57, 11.64, 43.97], [-3.26, 6.48, 42.65], [-3.25, 6.47, 40.16], [0.56, 11.64, 39.87], [-3.3, 6.51, 36.85], [0.61, 11.62, 36.55], [0.59, 11.63, 34.06], [-3.28, 6.49, 32.74], [-5.2, 7.13, 31.53], [-3.91, 4.56, 31.53], [0.57, 11.64, 30.31], [-3.27, 6.48, 29.01], [-3.31, 6.37, 26.56], [0.6, 11.75, 26.3], [0.5, 5.29, 50.38], [-1.9, 3.84, 50.15], [-1.98, 3.92, 47.68], [0.58, 5.21, 46.4], [-1.34, 5.84, 45.18], [-0.06, 3.27, 45.18], [-2.0, 3.92, 43.97], [0.6, 5.2, 42.65], [0.61, 5.19, 40.16], [-2.01, 3.93, 39.87], [0.56, 5.22, 36.85], [-1.96, 3.9, 36.55], [-1.98, 3.91, 34.06], [0.58, 5.21, 32.74], [-1.34, 5.84, 31.53], [-0.06, 3.27, 31.53], [-2.0, 3.92, 30.31], [0.6, 5.18, 29.02], [0.6, 5.08, 26.54], [-1.95, 3.98, 26.34], [-0.79, 1.43, 50.38], [3.24, 6.41, 50.15], [3.16, 6.49, 47.68], [-0.71, 1.35, 46.4], [3.8, 8.41, 45.18], [5.09, 5.84, 45.18], [3.14, 6.5, 43.97], [-0.69, 1.34, 42.65], [-0.68, 1.33, 40.16], [3.14, 6.5, 39.87], [-0.72, 1.36, 36.85], [3.18, 6.47, 36.55], [3.16, 6.48, 34.06], [-0.71, 1.35, 32.74], [3.8, 8.41, 31.53], [5.09, 5.84, 31.53], [3.14, 6.5, 30.31], [-0.69, 1.34, 29.02], [-0.74, 1.28, 26.55], [3.2, 6.56, 26.35]], "largest_force_eV_per_A": 0.075}, "notes_on_the_results": {"warnings": ["The comparison with measurements had no search of the whole zone, and took every spin–orbit shift from r²SCAN, so it doesn't test how the edges of Bi₂OS₂ are found here."]}, "run_times": ["structure search with the learned potential PET-MAD and D3 (228 atoms): 381 s on 16 vCPUs (AMD EPYC).", "r²SCAN+rVV10 potentials and edges of a bulk crystal in our DFT code, 2 runs (2 to 10 atoms): 4 to 5 s each on 16 vCPUs (AMD EPYC).", "HSE06 band edges of a bulk crystal in our DFT code, 2 runs (2 to 10 atoms): 6 to 9 s each on 16 vCPUs (AMD EPYC).", "r²SCAN+rVV10 relaxation of a slab in our DFT code, 3 runs (100 to 228 atoms): 48 to 565 s each on 16 vCPUs (Intel Xeon).", "r²SCAN+rVV10 single point of a slab in our DFT code (228 atoms): 259 s on 60 vCPUs (Intel Xeon).", "r²SCAN+rVV10 single point of a slab in our DFT code, 2 runs (100 to 128 atoms): 114 to 162 s each on 16 vCPUs (Intel Xeon).", "HSE06 band edges of NaF, at listed points and over the zone, in our DFT code (2 atoms): 7 s on 16 vCPUs (AMD EPYC).", "HSE06 band edges of Bi₂OS₂, at listed points and over the zone, in our DFT code (10 atoms): 23 s on 16 vCPUs (Intel Xeon).", "HSE06 band edges of Bi₂OS₂ over the zone, without and with spin–orbit coupling, each started from r²SCAN, in our DFT code (10 atoms): 63 s on 16 vCPUs (Intel Xeon)."]}